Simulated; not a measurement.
{"material": "R-3m CuAlO₂(01-12) on I4/mmm Ba₃In₂O₆(001)", "family": "junctions of semiconductors and insulators", "design": {"substrate": "Ba3In2O6", "film": "CuAlO2", "fit": 1}, "method": "One abrupt interface between two stoichiometric slabs in vacuum, at 0 K, with the film strained to the substrate. Indices are on the axes of each space group's standard setting. Each crystal was relaxed beforehand in r²SCAN+rVV10 in VASP. The learned potential PET-MAD ranked its faces and endings, and with D3 chose the arrangement, and but for magnetic metals and some other magnets set the film's thinning and inner displacements and each slab's far face, which DFT holds as they are. r²SCAN+rVV10 in our DFT code (PAW, 480 eV, dipole correction) relaxed up to 6 Å on each side of the interface, and the same atoms of each slab alone, for up to three pairs of endings. The values are those of the pair with the highest work of separation less the cost of its two cuts, which is the potential's less what the bare slabs gain in DFT. Band edges are those of the unstrained bulk crystals in HSE06, plus any spin–orbit shift from r²SCAN in VASP, lined up by the atoms' potentials in each slab's middle, and followed to the interface along any field there.", "check_against_measurements": {"summary": "The valence offsets were compared with published measurements on 103 pairs, whatever face was measured, and the conduction offsets on 40, many of them derived from measured gaps. They were 0.91 and 0.93 eV off (root mean square). Half of the valence offsets were within 0.38 eV, but 19 missed by over 1 eV, and the worst by 3.9 eV. Sorted afterwards, those with a face that is said to be made neutral by a partly filled plane, or with a warning of a field, did no better than predicting no change, and those with a gap of over 6 eV were about 1.2 eV off. The work and the dipole are unchecked. About a fifth of the library was added after this comparison: most of its magnets, ordered alloys and semimetals, every crystal of over 24 atoms, and those with Pr, Nd or a noble gas.", "properties": {"valence offset": {"bar": "missed, with a mean error in a change of 0.92 eV, against a bar of 0.35 and 1.76 for predicting no change", "least_change_taken_as_resolved": "0.95 eV"}, "conduction offset": {"bar": "missed, with a mean error in a change of 0.70 eV, against a bar of 0.35 and 1.42 for predicting no change", "least_change_taken_as_resolved": "0.95 eV"}}}, "known_limit": "Our DFT code often warns that a k-mesh, which is shifted off Γ, lacks the crystal's symmetry. For 107 bulk crystals with that warning, the HSE06 gaps were within 0.1 eV of VASP's. Its effect on the slabs is untested.", "warnings": ["Nothing tests how far the two crystals would react in time, or whether this interface could be grown. Other faces, endings or oxygen contents can give very different values."], "caution": "Some of these results are doubtful; see the notes after them.", "substrate": {"formula": "Ba3In2O6", "space_group": "I4/mmm", "lattice_lengths_A": [4.193, 4.193, 21.545], "face": "(001)", "cells_in_the_ending": 1, "outer_planes_before_relaxing": "O, Ba at 0.3 Å, In at 2.1 Å, O₂ at 2.5 Å", "on_the_relaxed_bare_face": "each element's outermost atom lies at a depth of 0.0 Å for O, 0.3 Å for Ba and 2.0 Å for In", "hse06_gap_eV": 2.12, "r2scan_rvv10_gap_without_spin_orbit_coupling_eV": 1.33, "spin_orbit_coupling_included": true, "bare_ionisation_energy_eV": 5.0, "bare_electron_affinity_eV": 2.89}, "film": {"formula": "CuAlO2", "space_group": "R-3m", "lattice_lengths_A": [2.834, 2.834, 16.945], "face": "(01-12)", "cells_in_the_ending": 1, "outer_planes_before_relaxing": "O, CuAl at 0.5 Å, O at 1.0 Å, O at 2.4 Å", "on_the_relaxed_bare_face": "each element's outermost atom lies at a depth of 0.0 Å for O, 0.5 Å for Cu and 0.5 Å for Al", "note": "The lattice lengths are the unstrained crystal's, and the bare levels the strained film's.", "hse06_gap_eV": 3.5, "r2scan_rvv10_gap_without_spin_orbit_coupling_eV": 2.24, "spin_orbit_coupling_included": true, "bare_ionisation_energy_eV": 5.75, "bare_electron_affinity_eV": 2.25}, "fit": "2 cells of CuAlO₂(01-12) on 2 of Ba₃In₂O₆(001), with [01-1-1] along [1-10], in 35.2 Å² and 130 atoms; the film is strained by +4.6% and +0.8% in the plane and −1.4% along its normal", "values": {"valence_offset_eV": 1.14, "conduction_offset_eV": 2.52, "work_of_separation_J_per_m2": 1.03, "shortest_distance_across_A": 1.91, "interface_dipole_eV": 1.89, "alignment": "staggered (type II), with the lower conduction edge in Ba₃In₂O₆ and the higher valence edge in CuAlO₂"}, "standard_errors": {"valence_offset_eV": 0.2, "conduction_offset_eV": 0.2, "interface_dipole_eV": 0.2}, "definitions": {"valence_offset_eV": "The film's valence edge less the substrate's.", "conduction_offset_eV": "The film's conduction edge less the substrate's.", "work_of_separation_J_per_m2": "The energy to part the interface into two relaxed slabs, with the film still strained.", "shortest_distance_across_A": "The shortest distance between an atom of the substrate and one of the film.", "interface_dipole_eV": "How far joining raises the film's levels against the substrate's, from where a common vacuum level puts them.", "standard_errors": "Rough allowances for tied endings, a field in a slab, charge in r²SCAN's bands or a semimetal's gap on the k-mesh. They aren't statistical, and leave out the method's own error."}, "search": ["the learned potential PET-MAD, with D3's dispersion, relaxed 32 placings, and has a work of separation of 1.16 J/m² for this one", "Ba₃In₂O₆ ends, before relaxing and in one cell of its face, in O, Ba at 0.3 Å, In at 2.1 Å, O₂ at 2.5 Å", "CuAlO₂ ends, before relaxing and in one cell of its face, in O, CuAl at 0.5 Å, O at 1.0 Å, O at 2.4 Å"], "other_endings": [], "bonding": "shortest distance across 1.91 Å (Al–O, the film's atom first); contacts within 1.17 times their covalent radii and 0.7 Å of both atoms' shortest: Al–O 2.8 per nm² at 1.91 Å, Al–Ba 2.8 per nm² at 2.94 Å, O–Ba 11.4 per nm² at 2.96–2.98 Å, Cu–Ba 5.7 per nm² at 3.07–3.08 Å", "structure": {"cell_A": [[4.193, 4.193, 0.0], [-4.193, 4.193, 0.0], [0.0, 0.0, 64.0]], "symbols": "O Ba In O O Ba O O In Ba O O Ba In O O Ba O O In Ba O O Ba In O O Ba O O In Ba O O Ba In O O Ba O O In Ba O O Ba In O O Ba O O In Ba O O Ba In O O Ba O O In Ba O O Cu Al O O Cu Al O O Cu Al O O Cu Al O O Cu Al O O Cu Al O O Cu Al O O Cu Al O O Cu Al O O Cu Al O O Cu Al O O Cu Al O O Cu Al O O Cu Al O O Cu Al O O Cu Al O", "substrate_atoms": 66, "positions_from_the_learned_potential_A": [[2.09, 2.1, 7.52], [0.0, 8.38, 7.84], [2.1, 2.1, 9.58], [-2.1, 4.19, 9.98], [-0.0, 2.1, 9.98], [-0.0, 8.38, 11.79], [-2.1, 4.19, 13.6], [0.0, 2.1, 13.6], [2.1, 2.1, 14.0], [0.0, 0.0, 15.74], [2.1, 2.1, 16.08], [0.0, 0.0, 18.29], [2.1, 2.1, 18.63], [4.19, 4.19, 20.37], [0.0, 2.1, 20.77], [-2.1, 4.19, 20.77], [2.1, 2.1, 22.57], [0.0, 2.1, 24.38], [-2.1, 4.19, 24.38], [0.0, 0.0, 24.77], [2.1, 2.1, 26.52], [4.19, 4.19, 26.85], [2.1, 2.1, 29.06], [0.0, 0.0, 29.4], [2.1, 2.1, 31.14], [-2.1, 4.19, 31.54], [0.0, 2.1, 31.54], [0.0, 0.0, 33.3], [-2.09, 4.18, 35.29], [-0.01, 2.1, 35.29], [2.11, 2.12, 35.57], [-0.02, 8.35, 37.12], [-1.8, 6.57, 37.58], [-2.1, 2.1, 7.52], [0.0, 4.19, 7.84], [-2.1, 2.1, 9.58], [2.1, 4.19, 9.98], [-0.0, 6.29, 9.98], [-0.0, 4.19, 11.79], [2.1, 4.19, 13.6], [0.0, 6.29, 13.6], [-2.1, 2.1, 14.0], [0.0, 4.19, 15.74], [2.1, 6.29, 16.08], [0.0, 4.19, 18.29], [2.1, 6.29, 18.63], [-0.0, 4.19, 20.37], [0.0, 6.29, 20.77], [2.1, 4.19, 20.77], [2.1, 6.29, 22.57], [0.0, 6.29, 24.38], [2.1, 4.19, 24.38], [0.0, 4.19, 24.77], [2.1, 6.29, 26.52], [-0.0, 4.19, 26.85], [-2.1, 2.1, 29.06], [0.0, 4.19, 29.4], [2.1, 6.29, 31.14], [2.1, 4.19, 31.54], [0.0, 6.29, 31.54], [-0.0, 4.19, 33.33], [2.1, 4.21, 35.09], [0.02, 6.3, 35.09], [2.08, 6.27, 35.6], [-0.02, 4.19, 37.28], [1.88, 6.09, 37.75], [4.1, 4.12, 56.48], [2.83, 2.84, 56.01], [-0.47, 1.65, 55.95], [1.52, 1.54, 55.62], [-0.61, 1.51, 54.13], [2.31, 4.43, 53.68], [1.27, 1.3, 53.72], [1.04, 3.16, 53.23], [0.97, 0.99, 51.88], [3.89, 3.91, 51.39], [0.74, 2.86, 51.39], [2.61, 2.62, 50.88], [0.41, 2.53, 49.57], [-0.87, 1.25, 49.06], [2.28, 2.3, 49.06], [2.05, 4.16, 48.56], [1.94, 1.97, 47.24], [0.67, 0.69, 46.74], [1.72, 3.83, 46.74], [3.58, 3.6, 46.23], [1.38, 3.51, 44.92], [0.11, 2.22, 44.42], [3.25, 3.27, 44.41], [3.01, 5.15, 43.93], [2.97, 2.99, 42.59], [1.71, 1.72, 42.19], [2.71, 4.88, 42.08], [0.43, 0.45, 41.79], [2.52, 4.54, 40.22], [1.32, 3.14, 39.86], [0.3, 0.32, 40.03], [-0.06, 1.99, 39.35], [2.0, 6.22, 56.48], [0.73, 4.94, 56.01], [-2.56, 3.75, 55.95], [-0.58, 3.64, 55.62], [-2.7, 3.61, 54.13], [0.21, 6.52, 53.68], [-0.82, 3.39, 53.72], [-1.06, 5.25, 53.23], [-1.12, 3.09, 51.88], [1.79, 6.0, 51.39], [-1.35, 4.95, 51.39], [0.51, 4.72, 50.88], [-1.69, 4.63, 49.57], [-2.96, 3.34, 49.06], [0.18, 4.39, 49.06], [-0.05, 6.25, 48.56], [-0.15, 4.07, 47.24], [-1.43, 2.78, 46.74], [-0.38, 5.93, 46.74], [1.49, 5.69, 46.23], [-0.72, 5.6, 44.92], [-1.99, 4.32, 44.42], [1.15, 5.37, 44.41], [0.94, 7.22, 43.93], [0.85, 5.06, 42.57], [-0.42, 3.79, 42.05], [0.66, 6.92, 42.08], [-1.7, 2.51, 41.57], [0.33, 6.73, 40.21], [-1.07, 5.53, 39.85], [-1.95, 2.26, 39.54], [-2.22, 4.15, 39.35]], "relaxed_positions_A": [[2.09, 2.1, 7.52], [0.0, 8.38, 7.84], [2.1, 2.1, 9.58], [-2.1, 4.19, 9.98], [-0.0, 2.1, 9.98], [-0.0, 8.38, 11.79], [-2.1, 4.19, 13.6], [0.0, 2.1, 13.6], [2.1, 2.1, 14.0], [0.0, 0.0, 15.74], [2.1, 2.1, 16.08], [0.0, 0.0, 18.29], [2.1, 2.1, 18.63], [4.19, 4.19, 20.37], [0.0, 2.1, 20.77], [-2.1, 4.19, 20.77], [2.1, 2.1, 22.57], [0.0, 2.1, 24.38], [-2.1, 4.19, 24.38], [0.0, 0.0, 24.77], [2.1, 2.1, 26.52], [4.19, 4.19, 26.85], [2.1, 2.1, 29.06], [0.0, 0.0, 29.4], [2.1, 2.1, 31.14], [-2.1, 4.19, 31.54], [0.0, 2.1, 31.54], [0.0, 0.0, 33.32], [-2.11, 4.17, 35.26], [-0.02, 2.09, 35.27], [2.11, 2.11, 35.55], [-0.03, 8.36, 37.14], [-1.79, 6.56, 37.54], [-2.1, 2.1, 7.52], [0.0, 4.19, 7.84], [-2.1, 2.1, 9.58], [2.1, 4.19, 9.98], [-0.0, 6.29, 9.98], [-0.0, 4.19, 11.79], [2.1, 4.19, 13.6], [0.0, 6.29, 13.6], [-2.1, 2.1, 14.0], [0.0, 4.19, 15.74], [2.1, 6.29, 16.08], [0.0, 4.19, 18.29], [2.1, 6.29, 18.63], [0.0, 4.19, 20.37], [0.0, 6.29, 20.77], [2.1, 4.19, 20.77], [2.1, 6.29, 22.57], [0.0, 6.29, 24.38], [2.1, 4.19, 24.38], [0.0, 4.19, 24.77], [2.1, 6.29, 26.52], [0.0, 4.19, 26.85], [-2.1, 2.1, 29.06], [0.0, 4.19, 29.4], [2.1, 6.29, 31.14], [2.1, 4.19, 31.54], [0.0, 6.29, 31.54], [-0.01, 4.18, 33.35], [2.1, 4.21, 35.05], [0.02, 6.29, 35.04], [2.06, 6.26, 35.6], [-0.04, 4.17, 37.34], [1.88, 6.08, 37.74], [4.12, 4.14, 56.49], [2.85, 2.86, 56.02], [-0.44, 1.67, 55.96], [1.54, 1.56, 55.63], [-0.58, 1.53, 54.14], [2.33, 4.44, 53.69], [1.3, 1.32, 53.73], [1.06, 3.17, 53.24], [0.99, 1.01, 51.89], [3.91, 3.92, 51.4], [0.76, 2.88, 51.4], [2.63, 2.64, 50.89], [0.43, 2.55, 49.58], [-0.84, 1.27, 49.08], [2.3, 2.32, 49.07], [2.07, 4.18, 48.57], [1.96, 1.99, 47.26], [0.69, 0.71, 46.75], [1.74, 3.85, 46.75], [3.61, 3.62, 46.25], [1.4, 3.53, 44.93], [0.13, 2.24, 44.43], [3.27, 3.29, 44.43], [3.03, 5.17, 43.94], [2.99, 3.01, 42.6], [1.72, 1.73, 42.21], [2.72, 4.88, 42.1], [0.44, 0.46, 41.79], [2.53, 4.55, 40.22], [1.3, 3.15, 39.92], [0.31, 0.32, 40.04], [-0.06, 1.99, 39.33], [2.02, 6.24, 56.49], [0.75, 4.96, 56.02], [-2.54, 3.77, 55.96], [-0.55, 3.66, 55.63], [-2.68, 3.63, 54.14], [0.24, 6.54, 53.69], [-0.8, 3.41, 53.73], [-1.04, 5.27, 53.24], [-1.1, 3.11, 51.89], [1.81, 6.02, 51.4], [-1.33, 4.97, 51.4], [0.54, 4.74, 50.89], [-1.67, 4.65, 49.58], [-2.94, 3.36, 49.08], [0.2, 4.41, 49.07], [-0.02, 6.27, 48.57], [-0.13, 4.09, 47.26], [-1.41, 2.8, 46.75], [-0.36, 5.95, 46.75], [1.51, 5.71, 46.25], [-0.69, 5.62, 44.93], [-1.97, 4.34, 44.43], [1.18, 5.39, 44.43], [0.96, 7.24, 43.94], [0.86, 5.07, 42.58], [-0.41, 3.8, 42.06], [0.67, 6.93, 42.1], [-1.69, 2.52, 41.57], [0.34, 6.74, 40.22], [-1.06, 5.51, 39.91], [-1.95, 2.26, 39.58], [-2.22, 4.15, 39.33]], "largest_force_eV_per_A": 0.012}, "notes_on_the_results": {"warnings": ["In the slab of CuAlO₂, the elements' potentials have shifted from the bulk's by amounts that differ by 0.25 eV, and their mean places its edges.", "In r²SCAN's narrower gaps the two crystals' bands overlap, so charge that passes between them may make the offsets too small."]}, "run_times": ["structure search with the learned potential PET-MAD and D3 (130 atoms): 350 s on 16 vCPUs (AMD EPYC).", "r²SCAN+rVV10 potentials and edges of a bulk crystal in our DFT code, 2 runs (4 to 11 atoms): 5 to 12 s each on 16 vCPUs (AMD EPYC).", "HSE06 band edges of a bulk crystal in our DFT code, 2 runs (4 to 11 atoms): 6 to 8 s each on 16 vCPUs (AMD EPYC).", "r²SCAN+rVV10 relaxation of a slab in our DFT code, 3 runs (64 to 130 atoms): 52 to 693 s each on 16 vCPUs (AMD EPYC).", "r²SCAN+rVV10 single point of a slab in our DFT code, 3 runs (64 to 130 atoms): 22 to 273 s each on 16 vCPUs (AMD EPYC)."]}